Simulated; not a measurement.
{"reaction": "ZrH3Cl + AlH3 → ZrH4 + AlH2Cl", "what": "Exchange of ligands in the gas: Cl on Zr changes places with H on the Al of AlH3.", "about": "One reaction of two uncharged molecules in the gas. The first is a precursor for atomic layer or chemical vapour deposition, a fragment of one or the product of its earlier exchanges, and the other a co-reactant, etchant, by-product or radical that it may meet. Such reactions run where doses overlap, and are only analogues of those on a surface. The reaction was listed by rule, so the same pair may react faster in another way, and its molecules may never have been made. Each is taken as a monomer, though some, such as BH3 and many of Al's, dimerise. Formulas show which atoms are joined, and no multiple bonds.", "method": {"program": "PySCF 2.15.1, in Gaussian basis sets with density fitting. Elements beyond Kr have scalar-relativistic core potentials, and lighter ones no relativity.", "search": "The learned potential OrbMol-v2 searched each molecule's shapes, conformers and spins. It sought the path from random guesses with the bonds half made, and by drawing the free molecules together, and followed each saddle down on both sides. Isomers of one complex are taken to interconvert freely.", "structures": "The lowest few forms of each molecule and the lowest path's saddles were relaxed in ωB97X-D3(BJ), in def2-TZVP with def2-SVP on C and H. So were that path's intermediates, and the reactants' complex and the deepest one where the potential binds them by over 34 kJ/mol, in one whole spin. That functional also gave the harmonic vibrations (by finite differences), the dipoles, the Mayer bond orders and the Hirshfeld charges, whose free atoms are spherical, spin-restricted Hartree–Fock ones.", "energies": "Single points on those structures in def2-TZVPD, with no counterpoise correction. ωB97M-V is the main method, and each molecule has the spin that is lowest in it. Open shells are unrestricted, and so is a singlet saddle, pair's complex or molecule with a partly filled d shell, where ωB97X-D3(BJ) finds that lower. Those states were tested for stability only in that functional, from which the others start. The d⁰ molecules of Cr, Ru and Os were tested too, unless a doubt says otherwise, but are taken as open shells only where all four functionals prefer that by 8 kJ/mol or more, since exact exchange favours it. Other singlet molecules are restricted and untested. r²SCAN has no exact exchange, and usually puts barriers too low. Spin–orbit coupling is left out, but for the levels of free O, OH and halogen atoms, which are from separate first-order PBE0 runs in our DFT code.", "CCSD(T)": "On restricted Hartree–Fock orbitals with a frozen core, in def2-TZVPP, plus MP2's change on going to def2-QZVPP. It isn't extrapolated to a complete basis. Transition metals' outer s and p shells, and the d shells of Ga to Br and In to I, are correlated in these valence bases with no counterpoise correction, which overbinds their saddles and complexes (by up to 26 kJ/mol, or 39%, in a few tests in MP2).", "thermal_terms": "Ideal gases at 1 bar, of rigid rotors with unscaled harmonic vibrations, each in one conformer. The entropy of modes under about 100 cm⁻¹ is damped by Grimme's formula. All the methods share these terms.", "rates": "Transition-state theory from the free reactants over each saddle, with Eckart's tunnelling. That is in series with their meeting, as hard spheres 5 Å across, and with the products' parting, by detailed balance with such a meeting (or for a single product, with its falling apart at kT/h). They're forward rates, in the limit of high pressure, with any complex in a steady state. An error of 10 kJ/mol changes one eightfold at 300 °C. The shared entropies' error can be tenfold too, and isn't in the spread."}, "known_errors": ["Against measurements on small molecules, ωB97M-V missed three of our five marks. Its reaction enthalpies are off by 7 kJ/mol on average (8%) in 27 cases with no transition metal, which passed, and by 20 (24%) in 14 with one, which missed. Its 16 rates of abstraction are off threefold on average, which passed. Its 12 other rates are off twentyfold, and their changes between like cases by 106%, which missed. The worst are its only two of transition metals: Ti(NMe2)4 with NH3 is ten million times too slow, for no known reason, and Fe(CO)4 with H2, which changes spin, 20,000 times too fast. Its 20 activation energies are off by 7 kJ/mol (42%), which missed. In that order CCSD(T), which lacks that Ti case, is off by 6%, 16%, elevenfold, eightfold and 21%. Four more cases have no calculated rate. Nearly all the rates are of silanes and germanes, and none is of Mo, W, Ru, Rh or Ir, nor of an exchange between centres, a silylation, an addition to an oxo or a transfer of O.", "In 47 random cases with a rate, most of them small, a separate search from other random starts gave one over ten times higher in 1 (2%), by 300,000 times, and over ten times lower in 2.", "DFT refines only the potential's lowest saddle for a stage, unless that fails. "], "molecules": {"ZrH3Cl": {"spin": "singlet", "reacting_bonds": ["Zr–Cl 2.31 Å, order 1.12"], "charges_e": ["Zr +0.70"], "dipole_D": 0.73, "symmetry_number": 3}, "AlH3": {"spin": "singlet", "reacting_bonds": ["Al–H 1.59 Å, order 0.95"], "charges_e": ["Al +0.49"], "dipole_D": 0.0, "symmetry_number": 6}, "ZrH4": {"spin": "singlet", "reacting_bonds": ["Zr–H 1.85 Å, order 0.96"], "charges_e": ["Zr +0.73"], "dipole_D": 0.0, "symmetry_number": 12}, "AlH2Cl": {"spin": "singlet", "reacting_bonds": ["Al–Cl 2.10 Å, order 1.18"], "charges_e": ["Al +0.52"], "dipole_D": 1.3, "symmetry_number": 2}}, "reaction_enthalpy_at_298_K_kJ_mol": {"ωB97M-V": 58.6, "PW6B95-D3(BJ)": 62.1, "PBE0-D3(BJ)": 61.8, "r²SCAN-D4": 63.4, "CCSD(T)": 65.3, "range": "6.7 kJ/mol, 11% of their mean size", "signs": "agree"}, "of_which_zero_point_kJ_mol": -0.6, "reaction_entropy_at_298_K_J_mol_K": -1.6, "ωB97M-V_reaction_free_energy_at_1_bar_kJ_mol": {"100 °C": 59.2, "200 °C": 59.4, "300 °C": 59.6, "400 °C": 59.7}, "paths": [{"whole_spin": "singlet", "tries": 64, "path": "The lowest found. A lower one may exist.", "stages": [{"no_barrier": "On the potential the free reactants can fall together into the products' complex with no barrier. ωB97X-D3(BJ) single points at 20 places on that approach, from +0 to -130 kJ/mol over those molecules in their lowest spins, show none over 4 kJ/mol, though one between two of them wouldn't show, and that functional and basis tend to bind more than ωB97M-V does."}], "lowest_complexes_found": [{"what": "the reactants' complex", "enthalpy_over_the_free_reactants_at_298_K_kJ_mol": {"ωB97M-V": -183.9, "PW6B95-D3(BJ)": -201.1, "PBE0-D3(BJ)": -202.2, "r²SCAN-D4": -200.7, "range": "18.3 kJ/mol, 9% of their mean size", "signs": "agree"}, "entropy_at_298_K_J_mol_K": -147.7, "parting": ["Zr–Cl 2.34 Å, order 1.07", "Al–H 1.67 Å, order 0.62"], "forming": ["Zr–H 2.08 Å, order 0.35", "Al–Cl 4.40 Å, order 0.00"], "other_bonds_between_the_two": ["Zr–Al 2.62 Å, order 0.58", "Zr–H 2.09 Å, order 0.34", "H–Al 1.67 Å, order 0.63"], "charge_on_the_first_reactants_atoms_e": -0.12}]}], "rates": {"no_saddle": "The methods enter only by the reaction's free energy, so their agreement says nothing of the rate's error.", "°C": [100, 200, 300, 400], "log10_rate_constant_cm3_per_molecule_and_s": {"ωB97M-V": [-17.7, -16.0, -14.8, -14.0], "PW6B95-D3(BJ)": [-18.2, -16.3, -15.1, -14.2], "PBE0-D3(BJ)": [-18.2, -16.3, -15.1, -14.2], "r²SCAN-D4": [-18.4, -16.5, -15.2, -14.3], "CCSD(T)": [-18.7, -16.7, -15.4, -14.5], "range": [1.0, 0.7, 0.6, 0.5]}, "ωB97M-V_log10_chance_per_collision": [-8.4, -6.7, -5.5, -4.7], "ωB97M-V_limited_at_300_°C_by": "the products' parting, so this is only a ceiling, and the need to line up can make the real rate far lower"}, "doubts": ["Some of these results are doubtful; see the notes after them."], "notes_on_the_results": {"doubts": ["At 100 °C and 1 bar a complex's free energy in ωB97M-V is 129 kJ/mol under both the free reactants' and the products'. So once collisions have cooled it the pair can be held there, and the products may come far more slowly than this rate, which counts only free reactants."]}, "run_times": ["search over shapes, conformers and spins, with the learned potential OrbMol-v2, 4 runs (4 to 5 atoms): 9 to 14 s each on 4 vCPUs (AMD EPYC, Intel Xeon).", "ωB97X-D3(BJ) relaxations and vibrations, and single points in four functionals, in PySCF, 4 runs (4 to 5 atoms): 15 to 47 s each on 4 vCPUs (AMD EPYC, Intel Xeon).", "search for a reaction's path, with the learned potential OrbMol-v2 (9 atoms): 156 s on 16 vCPUs (AMD EPYC).", "ωB97X-D3(BJ) single points along a path, in PySCF (9 atoms): 81 s on 8 vCPUs (AMD EPYC).", "ωB97X-D3(BJ) relaxation of a complex, its vibrations, and single points in four functionals, in PySCF (9 atoms): 154 s on 8 vCPUs (AMD EPYC).", "CCSD(T) in a triple-zeta basis, and MP2 in that and a quadruple-zeta one, in PySCF, 4 runs (4 to 5 atoms): 7 to 60 s each on 4 vCPUs (AMD EPYC, Intel Xeon)."]}